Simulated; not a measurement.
{"formula": "RaSn5Br12", "space_group": "C2/m", "property": "Bader charges", "method": {"name": "r²SCAN+rVV10, with Bader's analysis of the density", "program": "our DFT code", "known_error": "In our tests on over 100 crystals, our DFT code's and VASP's mean charges of an element differed by 0.01 e in the median, and by about 0.3 e at most, in perchlorates, where our DFT code's match a calculation with all the electrons."}, "notes": ["Sites are numbered by element in the order of the structure's list, and are given only where an element's atoms differ by 0.05 e or more.", "A Bader charge is not an oxidation state: in a salt it's usually smaller, and in an alloy it also counts how the atoms share the space.", "Our own script averages the atoms' charges, and gives any maximum of the density on a bond between two like atoms of a non-metal or metalloid to those atoms.", "The values leave out spin–orbit coupling.", "The remaining notes are on the crystal's structure and ground state.", "Nearly all the compounds of Ra from which the hull is built are copies of like elements' compounds, so a missing competing phase is likelier than usual.", "The gap of a halide in r²SCAN+rVV10 is typically 25 to 35% too narrow, by our tests."], "structure": {"cell": {"a": 7.716, "b": 13.367, "c": 12.561, "beta": 101.84}, "sites": [["Ra", "2a", 0, 0, 0], ["Sn", "2d", 0, 0.5, 0.5], ["Sn", "4g", 0, 0.3334, 0], ["Sn", "4h", 0, 0.1668, 0.5], ["Br", "4i", 0.1255, 0, 0.3674], ["Br", "4i", 0.318, 0, 0.8624], ["Br", "8j", 0.1233, 0.3319, 0.3742], ["Br", "8j", 0.2275, 0.1822, 0.1369]], "relaxed_in": "r²SCAN+rVV10", "starting_structure": "a guess, made by putting other elements into another crystal's structure, with its cell estimated from like compounds, by learned potentials and a fit to DFT's volumes"}, "values": {"mean_charges_e": {"Ra": 1.59, "Sn": 1.19, "Br": -0.63}, "charges_of_unlike_sites_e": {"Br1": -0.61, "Br2": -0.65, "Br3": -0.59, "Br4": -0.65}, "mean_basin_volumes_Å3": {"Ra": 32.4, "Sn": 24.1, "Br": 39.5}}, "ground_state": {"method": "r²SCAN+rVV10", "program": "our DFT code", "energy_above_hull_meV_per_atom": 79, "magnetic_order": "none"}, "run_times": {"this_property": ["Our DFT code, r²SCAN+rVV10 single point with Bader charges (18 atoms, 75 k-points): 13 s on 16 vCPUs (AMD EPYC)."]}}